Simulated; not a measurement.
{"series": "Adsorption of aniline on bare TiO₂ and SrTiO₃", "what_changes": "the form and face", "about": "These values are gathered from the members' own records, and the series may have further members that aren't given here. A pair of members is compared in the methods that have both. The methods disagree on it if two put it in opposite orders, each by more than any stated margin, and it's otherwise too close to tell if one is within that margin. Signs are counted likewise. A percentage is null where the mean size is within the margin. Agreement between methods doesn't show that they're right.", "quantities": [{"quantity": "adsorption energy, in eV", "methods_and_checks": ["Plane-wave PAW DFT, with one adsorbate in a periodic slab's cell. A learned potential proposed the poses, r²SCAN+rVV10 relaxed the best, and the other functionals took its lowest structure, which they relaxed again on metals and left as it was elsewhere, so another form may be lower in them. Each value is for the lowest structure found in which the adsorbate stays whole, counted from the clean slab and the free adsorbate, and is negative for binding. A member that reacted in every start, or in effect in its lowest structure, is missing. Reactions weren't searched for and no barrier was calculated, so a member with no remark on a lower product may be only metastable too. Members can also differ in their cell, as each one's coverage shows, and unlike surfaces in their slab's thickness and in how fully they're ended."], "members": [{"member": "bare rutile TiO₂(110)", "note": "0.9 per nm²; N bonded to the surface's Ti at 2.30 Å, hydrogen-bonded", "r²SCAN+rVV10": -1.77, "rev-vdW-DF2": -1.55, "RPBE-D3": -1.62, "HSE06-D3": -1.94, "ωB97M-V": -1.88}, {"member": "bare anatase TiO₂(101)", "note": "0.9 per nm²; N bonded to the surface's Ti at 2.34 Å", "r²SCAN+rVV10": -1.46, "rev-vdW-DF2": -1.26, "RPBE-D3": -1.33, "HSE06-D3": -1.58, "ωB97M-V": -1.55}, {"member": "bare anatase TiO₂(001)", "note": "0.8 per nm²; N bonded to the surface's Ti at 2.17 Å, hydrogen-bonded, with 1 Ti–O bond of the slab opened; counted from a metastable form of the clean slab", "r²SCAN+rVV10": -1.95, "rev-vdW-DF2": -1.72, "RPBE-D3": -1.76, "HSE06-D3": -2.21, "ωB97M-V": -2.02}, {"member": "bare tetragonal SrTiO₃(001), TiO₂-ended", "note": "0.8 per nm²; N bonded to the surface's Ti at 2.29 Å", "r²SCAN+rVV10": -1.52, "rev-vdW-DF2": -1.32, "RPBE-D3": -1.35, "HSE06-D3": -1.71, "ωB97M-V": -1.64}, {"member": "bare tetragonal SrTiO₃(001), SrO-ended", "note": "0.8 per nm²; N bonded to the surface's Sr at 2.89 Å, hydrogen-bonded", "r²SCAN+rVV10": -1.01, "rev-vdW-DF2": -0.85, "RPBE-D3": -0.89, "HSE06-D3": -1.18, "ωB97M-V": -0.94}], "agreement": {"margin": 0.05, "all methods": {"on_each_member's_sign": {"agree": 5, "disagree": 0}, "on_each_pair's_order": {"agree": 9, "disagree": 0, "too_close_to_tell": 1}}, "rev-vdW-DF2 against r²SCAN+rVV10": {"on_each_member's_sign": {"agree": 5, "disagree": 0}, "on_each_pair's_order": {"agree": 10, "disagree": 0}, "mean_difference": 0.202, "mean_absolute_difference_as_percent_of_the_mean_size": 13.1, "mean_absolute_difference_in_changes_between_members_as_percent_of_their_mean_size": 7.3}, "RPBE-D3 against r²SCAN+rVV10": {"on_each_member's_sign": {"agree": 5, "disagree": 0}, "on_each_pair's_order": {"agree": 9, "disagree": 0, "too_close_to_tell": 1}, "mean_difference": 0.152, "mean_absolute_difference_as_percent_of_the_mean_size": 9.9, "mean_absolute_difference_in_changes_between_members_as_percent_of_their_mean_size": 8.2}, "HSE06-D3 against r²SCAN+rVV10": {"on_each_member's_sign": {"agree": 5, "disagree": 0}, "on_each_pair's_order": {"agree": 10, "disagree": 0}, "mean_difference": -0.182, "mean_absolute_difference_as_percent_of_the_mean_size": 11.8, "mean_absolute_difference_in_changes_between_members_as_percent_of_their_mean_size": 13.7}, "ωB97M-V against r²SCAN+rVV10": {"on_each_member's_sign": {"agree": 5, "disagree": 0}, "on_each_pair's_order": {"agree": 10, "disagree": 0}, "mean_difference": -0.064, "mean_absolute_difference_as_percent_of_the_mean_size": 6.0, "mean_absolute_difference_in_changes_between_members_as_percent_of_their_mean_size": 19.2}}}]}